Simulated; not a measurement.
{"property": "nucleation of a metal on a surface: a small cluster, flat against heaped", "metal": "Sn", "atoms": 2, "substrate": "Ru(0001)", "series": ["Sn clusters on Ru(0001), by the number of atoms", "Clusters of 2 atoms on Ru(0001), by the metal", "Clusters of 2 Sn atoms, by the substrate"], "slab": "The slab was cut from the bulk crystal, and its lowest 32 atoms are held. Its cell has 64 atoms.", "method": "Plane-wave PAW DFT, with a dipole correction, a 3×3 k-mesh and 0.15 eV of Gaussian smearing, from which the energies are extrapolated to none. r²SCAN+rVV10 (cutoff 450 eV) chose the structures. RPBE (420 eV) and PBEsol (420 eV) relaxed those again wherever they give a value, with no wider search. Each of these has its own lattice constant, with r²SCAN+rVV10's c/a. In the DFT code each final energy had a search for lower electronic states with collinear spins, which doesn't try every magnetic order. There is no spin–orbit, zero-point or thermal term, and no vibrations were calculated. The free atom is in each method's lowest state, which needn't be the real atom's.", "search": "The learned potentials PET-MAD-S v1.6.0 and PET-OMat-S v1.0.0 (with D3) relaxed 200 random, grown and altered starts, and any that split or came within 4.3 Å of its periodic image was dropped. r²SCAN+rVV10 at 450 eV on a 2×2 k-mesh shifted off Γ began to relax 8 of their low structures, and went on with 5, of which 4 had the full settings. A potential also chose some of the relaxations' steps, but every structure here ends on DFT's own forces (at most 0.06 eV/Å, or 0.08 in the other relaxed methods).", "definitions": "A cluster is heaped if an atom sits on top of others, or stands over 1.2 Å above one and clearly further from the slab, so an upright one counts. Any other is called flat, and can be tilted, puckered or even three-dimensional. Either may be a saddle. One under which a bond of the slab has parted counts apart, as reacted. Reactions, alloying and defects weren't searched for. But for their difference, the energies are of the lower of flat and heaped, and a positive binding is a gain.", "known_errors": "This method missed our own marks against measurements. In r²SCAN+rVV10, dimers' binding on metals had a median error of 47% (0.09 eV; always guessing the measured median gives 34%), too strong in 6 of 14, with the right sign in 10 of 11 changes over 0.1 eV. Lone atoms' binding, nearly all on metals, had a median error of 26% (0.53 eV; always guessing the measured median gives 15%), too strong in 21 of 26, with the right sign in 48 of 62 changes over 0.1 eV. Whether the flat cluster of six is the lower gave the observed wetting in 50 of 59 pairs, and wrongly said 'wets' in 9 and 'does not wet' in 0, while guessing that metals alone are wetted gets 50. No nitride, silica or passivated face was among these. A search of twice the effort from another seed, on 25 random pairs of this sort, ended over 0.1 eV lower for 8 of 129 structures and as much higher for 1 (by at most 1.2 eV, or 11% of that one's binding against free atoms). It found 6 forms that the first hadn't, and missed 3. With a denser mesh (and a metal one layer thicker) or a wider sheet, the binding per atom of 12 clusters of four against free atoms moved by at most 0.09 eV (2%). Heaped less flat moved by at most 0.11 eV (10% of its mean size), but for one case whose new search missed the lowest heap, by 2.0 eV.", "doubts": ["Some of these results are doubtful; see the notes after them."], "energies_eV": {"binding per atom, against lone adatoms": {"r²SCAN+rVV10": 0.08, "RPBE": 0.07, "PBEsol": 0.09}, "binding of the last atom, against a lone adatom": {"r²SCAN+rVV10": 0.15, "RPBE": 0.13, "PBEsol": 0.18}, "binding per atom, against free atoms": {"r²SCAN+rVV10": 4.78, "RPBE": 3.94, "PBEsol": 4.87}}, "agreement_on_the_sign": {"binding per atom, against lone adatoms": "all 3 methods agree"}, "forms_not_found": {"heaped": "Of the heaped structures that r²SCAN+rVV10 followed, 2 became flat."}, "structures_in_r²SCAN+rVV10": {"surface_cell_ang": [[10.79, 0.0], [5.39, 9.34]], "flat": {"shape": "a line", "raised_atoms": 0, "distances_between_neighbours_ang": [3.14], "each_atom's_nearest_in_the_slab_ang": ["Ru 2.74, Ru 2.74, Ru 2.75", "Ru 2.72, Ru 2.72, Ru 2.73"], "heights_over_the_clean_slab's_highest_atom_but_H_ang": [2.27, 2.2], "largest_move_of_a_slab_atom_but_H_ang": 0.08, "bader_charge_e": 0.64, "atoms'_Hirshfeld_moments_muB": [0.0, 0.0], "moment_of_the_cell_muB": 0.0, "work_function_eV": 4.94, "binding_within_the_cluster_lifted_off_and_frozen_eV": 2.16, "binding_of_that_frozen_cluster_to_the_slab_eV": 7.4, "distance_to_its_periodic_image_ang": 8.2, "atoms_from_its_middle_ang": ["Sn 0.00 1.57 0.03", "Sn 0.00 -1.57 -0.03"], "nearest_slab_atoms_ang": ["Ru 1.42 -2.38 -2.21", "Ru -1.42 -2.38 -2.21", "Ru 0.00 0.03 -2.24", "Ru 1.37 2.33 -2.22", "Ru -1.37 2.33 -2.22"]}}, "lone_adatom": {"binding_against_the_free_atom_eV": {"r²SCAN+rVV10": 4.7, "RPBE": 3.87, "PBEsol": 4.78}, "in_r²SCAN+rVV10": {"each_atom's_nearest_in_the_slab_ang": ["Ru 2.69, Ru 2.69, Ru 2.69"], "heights_over_the_clean_slab's_highest_atom_but_H_ang": [2.14], "largest_move_of_a_slab_atom_but_H_ang": 0.1, "bader_charge_e": 0.36, "atoms'_Hirshfeld_moments_muB": [0.0], "moment_of_the_cell_muB": 0.0, "work_function_eV": 4.97}}, "free_atom's_unpaired_electrons": {"r²SCAN+rVV10": 2.0, "RPBE": 2.0, "PBEsol": 2.0}, "clean_slab_in_r²SCAN+rVV10": {"work_function_eV": 5.15}, "notes_on_the_results": {"doubts": ["The program questioned the state or energy of the free atom in PBEsol (fractionally_occupied_shell)."]}, "run_times": ["search for a cluster's structures on the learned potential PET-MAD-S v1.6.0, 2 runs (65 to 66 atoms): 143 to 264 s each on 8 vCPUs (AMD EPYC).", "search for a cluster's structures on the learned potential PET-OMat-S v1.0.0, 2 runs (65 to 66 atoms): 81 to 212 s each on 8 vCPUs (AMD EPYC).", "r²SCAN+rVV10 points of a first look at a cluster (first steps chosen on PET-MAD-S v1.6.0, corrected to them), in the DFT code, 5 runs (65 to 66 atoms): 63 to 150 s each on 8 vCPUs (AMD EPYC, AMD EPYC 9755, Intel Xeon).", "r²SCAN+rVV10 points of a first look at a cluster (first steps chosen on PET-OMat-S v1.0.0, corrected to them), in the DFT code, 7 runs (65 to 66 atoms): 83 to 155 s each on 8 vCPUs (AMD EPYC, AMD EPYC 9755, Intel Xeon).", "r²SCAN+rVV10 points that relax a cluster (first steps chosen on PET-OMat-S v1.0.0, corrected to them), in the DFT code, 2 runs (66 atoms): 644 to 1,009 s each on 8 vCPUs (AMD EPYC 9755, Intel Xeon).", "r²SCAN+rVV10 points that relax a cluster, with the search for lower states (first steps chosen on PET-OMat-S v1.0.0, corrected to them), in the DFT code (66 atoms): 1,064 s on 16 vCPUs (AMD EPYC).", "r²SCAN+rVV10 points that relax a cluster, with the search for lower states (first steps chosen on PET-MAD-S v1.6.0, corrected to them), in the DFT code, 4 runs (65 to 66 atoms): 900 to 2,469 s each on 16 vCPUs (AMD EPYC, AMD EPYC 9755, Intel Xeon 6975P-C).", "RPBE points that relax a cluster, with the search for lower states (first steps chosen on PET-MAD-S v1.6.0, corrected to them), in the DFT code, 2 runs (65 to 66 atoms): 475 to 553 s each on 16 vCPUs (AMD EPYC 9755, Intel Xeon).", "PBEsol points that relax a cluster, with the search for lower states (first steps chosen on PET-MAD-S v1.6.0, corrected to them), in the DFT code, 2 runs (65 to 66 atoms): 272 to 433 s each on 16 vCPUs (AMD EPYC 9755, Intel Xeon 6975P-C).", "r²SCAN+rVV10 single points of a cluster lifted off its slab, with the search for lower states, in the DFT code (2 atoms): 50 s on 8 vCPUs (Intel Xeon).", "r²SCAN+rVV10 relaxation of a bulk metal in the DFT code (2 atoms): 12 s on 8 vCPUs (AMD EPYC).", "r²SCAN+rVV10 relaxation of a clean slab (64 atoms): 989 s on 16 vCPUs (AMD EPYC).", "test of whether clusters break a slab's bonds, on the learned potential PET-MAD-S v1.6.0 (68 atoms): 172 s on 4 vCPUs (AMD EPYC).", "test of whether clusters break a slab's bonds, on the learned potential PET-OMat-S v1.0.0 (68 atoms): 114 s on 4 vCPUs (AMD EPYC).", "RPBE relaxation of a bulk metal in the DFT code (2 atoms): 8 s on 8 vCPUs (AMD EPYC).", "RPBE relaxation of a clean slab, 2 runs (64 atoms): 16 to 204 s each on 16 vCPUs (AMD EPYC).", "PBEsol relaxation of a bulk metal in the DFT code (2 atoms): 8 s on 8 vCPUs (AMD EPYC).", "PBEsol relaxation of a clean slab, 2 runs (64 atoms): 16 to 181 s each on 16 vCPUs (AMD EPYC).", "r²SCAN+rVV10 single point of a clean slab, with the search for lower states, in the DFT code (64 atoms): 909 s on 16 vCPUs (AMD EPYC).", "r²SCAN+rVV10 states of a free atom in the DFT code (1 atoms): 148 s on 8 vCPUs (AMD EPYC).", "RPBE single point of a clean slab, with the search for lower states, in the DFT code (64 atoms): 220 s on 16 vCPUs (AMD EPYC).", "RPBE states of a free atom in the DFT code (1 atoms): 39 s on 8 vCPUs (AMD EPYC).", "PBEsol single point of a clean slab, with the search for lower states, in the DFT code (64 atoms): 203 s on 16 vCPUs (AMD EPYC).", "PBEsol states of a free atom in the DFT code (1 atoms): 70 s on 8 vCPUs (AMD EPYC)."]}